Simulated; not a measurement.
{"series": "Adsorption of RuCp2 on monoclinic HfO₂(001), beyond DFT", "what_changes": "how the surface is ended", "about": "These values are gathered from the members' own records, and the series may have further members that aren't given here. A pair of members is compared in the methods that have both. The methods disagree on it if two put it in opposite orders, each by more than any stated margin, and it's otherwise too close to tell if one is within that margin. Signs are counted likewise. A percentage is null where the mean size is within the margin. Agreement between methods doesn't show that they're right.", "quantities": [{"quantity": "adsorption energy, in eV", "methods_and_checks": ["Plane-wave PAW DFT, with one adsorbate in a periodic slab's cell. A learned potential proposed the poses, r²SCAN+rVV10 relaxed the best, and the other functionals took its lowest structure, which they relaxed again on metals and left as it was elsewhere, so another form may be lower in them. Each value is for the lowest structure found in which the adsorbate stays whole, counted from the clean slab and the free adsorbate, and is negative for binding. A member that reacted in every start, or in effect in its lowest structure, is missing. Reactions weren't searched for and no barrier was calculated, so a member with no remark on a lower product may be only metastable too. Members can also differ in their cell, as each one's coverage shows, and unlike surfaces in their slab's thickness and in how fully they're ended. The methods beyond DFT are single points on r²SCAN+rVV10's structures. The RPA takes the whole slab and PBEsol's orbitals, and rSE adds renormalised single excitations. A CCSD(T)-corrected value is RPA+rSE's on the slab, or failing that r²SCAN+rVV10's, plus CCSD(T)'s difference from it on a capped cluster."], "members": [{"member": "bare monoclinic HfO₂(001)", "note": "0.9 per nm²; C bonded to the surface's Hf at 2.59 Å, with 1 Hf–O bond of the slab opened; counted from a metastable form of the clean slab; in r²SCAN+rVV10 its class is unchecked against measurements; in RPA+rSE its class is unchecked against measurements", "RPA+rSE": -1.25, "RPA": -1.15, "r²SCAN+rVV10": -1.31, "rev-vdW-DF2": -0.96, "RPBE-D3": -0.89, "HSE06-D3": -1.43, "ωB97M-V": -1.26}, {"member": "fluorinated monoclinic HfO₂(001), with 7.6 bridging F per nm²", "note": "0.9 per nm²; C bonded to the surface's Hf at 2.81 Å; counted from a metastable form of the clean slab; in r²SCAN+rVV10 its class is unchecked against measurements; in RPA+rSE its class is unchecked against measurements", "RPA+rSE": -0.72, "RPA": -0.59, "r²SCAN+rVV10": -0.77, "rev-vdW-DF2": -0.57, "RPBE-D3": -0.58, "HSE06-D3": -0.84, "ωB97M-V": -0.81}, {"member": "aminated monoclinic HfO₂(001), with 3.8 bridging NH₂ and 3.8 bridging OH per nm²", "note": "0.9 per nm²; no bond to the surface; counted from a metastable form of the clean slab; in r²SCAN+rVV10 its class is unchecked against measurements; in RPA+rSE its class is unchecked against measurements", "RPA+rSE": -0.64, "RPA": -0.48, "r²SCAN+rVV10": -0.7, "rev-vdW-DF2": -0.53, "RPBE-D3": -0.7, "HSE06-D3": -0.84, "ωB97M-V": -0.78}, {"member": "hydroxylated monoclinic HfO₂(001), with 7.6 bridging OH per nm²", "note": "0.9 per nm²; no bond to the surface; in r²SCAN+rVV10 its class is unchecked against measurements; in RPA+rSE its class is unchecked against measurements", "RPA+rSE": -0.71, "RPA": -0.52, "r²SCAN+rVV10": -0.75, "rev-vdW-DF2": -0.6, "RPBE-D3": -0.74, "HSE06-D3": -0.88, "ωB97M-V": -0.81}], "agreement": {"margin": 0.05, "all methods": {"on_each_member's_sign": {"agree": 4, "disagree": 0}, "on_each_pair's_order": {"agree": 3, "disagree": 2, "too_close_to_tell": 1}}, "RPA against RPA+rSE": {"on_each_member's_sign": {"agree": 4, "disagree": 0}, "on_each_pair's_order": {"agree": 4, "disagree": 0, "too_close_to_tell": 2}, "mean_difference": 0.145, "mean_absolute_difference_as_percent_of_the_mean_size": 17.5, "mean_absolute_difference_in_changes_between_members_as_percent_of_their_mean_size": 16.3}, "r²SCAN+rVV10 against RPA+rSE": {"on_each_member's_sign": {"agree": 4, "disagree": 0}, "on_each_pair's_order": {"agree": 4, "disagree": 0, "too_close_to_tell": 2}, "mean_difference": -0.0525, "mean_absolute_difference_as_percent_of_the_mean_size": 6.3, "mean_absolute_difference_in_changes_between_members_as_percent_of_their_mean_size": 3.8}, "rev-vdW-DF2 against RPA+rSE": {"on_each_member's_sign": {"agree": 4, "disagree": 0}, "on_each_pair's_order": {"agree": 4, "disagree": 0, "too_close_to_tell": 2}, "mean_difference": 0.165, "mean_absolute_difference_as_percent_of_the_mean_size": 19.9, "mean_absolute_difference_in_changes_between_members_as_percent_of_their_mean_size": 31.5}, "RPBE-D3 against RPA+rSE": {"on_each_member's_sign": {"agree": 4, "disagree": 0}, "on_each_pair's_order": {"agree": 3, "disagree": 1, "too_close_to_tell": 2}, "mean_difference": 0.103, "mean_absolute_difference_as_percent_of_the_mean_size": 17.8, "mean_absolute_difference_in_changes_between_members_as_percent_of_their_mean_size": 77.7}, "HSE06-D3 against RPA+rSE": {"on_each_member's_sign": {"agree": 4, "disagree": 0}, "on_each_pair's_order": {"agree": 3, "disagree": 0, "too_close_to_tell": 3}, "mean_difference": -0.167, "mean_absolute_difference_as_percent_of_the_mean_size": 20.2, "mean_absolute_difference_in_changes_between_members_as_percent_of_their_mean_size": 13.6}, "ωB97M-V against RPA+rSE": {"on_each_member's_sign": {"agree": 4, "disagree": 0}, "on_each_pair's_order": {"agree": 3, "disagree": 0, "too_close_to_tell": 3}, "mean_difference": -0.085, "mean_absolute_difference_as_percent_of_the_mean_size": 10.2, "mean_absolute_difference_in_changes_between_members_as_percent_of_their_mean_size": 21.7}}}]}